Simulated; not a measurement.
{"series": "Adsorption of compounds of C on Ge(100)-(2×1), with one OH and one H on each dimer, and every OH on the same side of the row", "what_changes": "the ligands", "about": "These values are gathered from the members' own records, and the series may have further members that aren't given here. A pair of members is compared in the methods that have both. The methods disagree on it if two put it in opposite orders, each by more than any stated margin, and it's otherwise too close to tell if one is within that margin. Signs are counted likewise. A percentage is null where the mean size is within the margin. Agreement between methods doesn't show that they're right.", "quantities": [{"quantity": "adsorption energy, in eV", "methods_and_checks": ["Plane-wave PAW DFT, with one adsorbate in a periodic slab's cell. A learned potential proposed the poses, r²SCAN+rVV10 relaxed the best, and the other functionals took its lowest structure, which they relaxed again on metals and left as it was elsewhere, so another form may be lower in them. Each value is for the lowest structure found in which the adsorbate stays whole, counted from the clean slab and the free adsorbate, and is negative for binding. A member that reacted in every start, or in effect in its lowest structure, is missing. Reactions weren't searched for and no barrier was calculated, so a member with no remark on a lower product may be only metastable too. Members can also differ in their cell, as each one's coverage shows, and unlike surfaces in their slab's thickness and in how fully they're ended."], "members": [{"member": "CH4", "note": "0.8 per nm²; no bond to the surface; its class is unchecked against measurements", "r²SCAN+rVV10": -0.16, "rev-vdW-DF2": -0.13, "RPBE-D3": -0.16, "HSE06-D3": -0.15, "ωB97M-V": -0.15}, {"member": "CHF3", "note": "0.8 per nm²; hydrogen-bonded; its class is unchecked against measurements", "r²SCAN+rVV10": -0.39, "rev-vdW-DF2": -0.32, "RPBE-D3": -0.26, "HSE06-D3": -0.3, "ωB97M-V": -0.38}, {"member": "CF4", "note": "0.8 per nm²; no bond to the surface; its class is unchecked against measurements", "r²SCAN+rVV10": -0.27, "rev-vdW-DF2": -0.19, "RPBE-D3": -0.13, "HSE06-D3": -0.17, "ωB97M-V": -0.25}], "agreement": {"margin": 0.05, "all methods": {"on_each_member's_sign": {"agree": 3, "disagree": 0}, "on_each_pair's_order": {"agree": 2, "disagree": 0, "too_close_to_tell": 1}}, "rev-vdW-DF2 against r²SCAN+rVV10": {"on_each_member's_sign": {"agree": 3, "disagree": 0}, "on_each_pair's_order": {"agree": 3, "disagree": 0}, "mean_difference": 0.06, "mean_absolute_difference_as_percent_of_the_mean_size": 22.0, "mean_absolute_difference_in_changes_between_members_as_percent_of_their_mean_size": 21.7}, "RPBE-D3 against r²SCAN+rVV10": {"on_each_member's_sign": {"agree": 3, "disagree": 0}, "on_each_pair's_order": {"agree": 2, "disagree": 0, "too_close_to_tell": 1}, "mean_difference": 0.09, "mean_absolute_difference_as_percent_of_the_mean_size": 32.9, "mean_absolute_difference_in_changes_between_members_as_percent_of_their_mean_size": 60.9}, "HSE06-D3 against r²SCAN+rVV10": {"on_each_member's_sign": {"agree": 3, "disagree": 0}, "on_each_pair's_order": {"agree": 2, "disagree": 0, "too_close_to_tell": 1}, "mean_difference": 0.0667, "mean_absolute_difference_as_percent_of_the_mean_size": 24.4, "mean_absolute_difference_in_changes_between_members_as_percent_of_their_mean_size": 39.1}, "ωB97M-V against r²SCAN+rVV10": {"on_each_member's_sign": {"agree": 3, "disagree": 0}, "on_each_pair's_order": {"agree": 3, "disagree": 0}, "mean_difference": 0.0133, "mean_absolute_difference_as_percent_of_the_mean_size": 4.9, "mean_absolute_difference_in_changes_between_members_as_percent_of_their_mean_size": 4.3}}}]}